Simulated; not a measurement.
{"formula": "K2Ac2Hf3O10", "space_group": "I4/mmm", "property": "band gap", "method": {"name": "HSE06, without phonons or spin–orbit coupling, but for the values that name the coupling", "program": "dft", "known_error": "In our tests on crystals other than halides to which it gave 4 to 6 eV, HSE06 missed 14 measured band gaps by 0.4 eV on average, nearly always too narrow, and 28 edges of absorption by as much, either way."}, "notes": ["The change that spin–orbit coupling makes to the gap is from HSE06 made self-consistent with it.", "Coordinates of k are in the reciprocal axes of the conventional cell."], "values": {"band_gap_eV": 5.3, "gap_type": "indirect", "valence_top_at": "zone-boundary point k = (0.5, 0.5, 0)", "conduction_bottom_at": "Γ", "least_direct_gap_eV": 5.38, "least_direct_gap_at": "Γ", "band_gap_with_spin_orbit_eV": 5.29, "gap_type_with_spin_orbit": "direct, or nearly so", "least_direct_gap_with_spin_orbit_eV": 5.29}, "structure": {"cell": {"a": 4.082, "c": 31.276}, "sites": [["K", "4e", 0, 0, 0.2873], ["Ac", "4e", 0, 0, 0.4272], ["Hf", "2a", 0, 0, 0], ["Hf", "4e", 0, 0, 0.1416], ["O", "4c", 0, 0.5, 0], ["O", "4e", 0, 0, 0.0657], ["O", "4e", 0, 0, 0.2023], ["O", "8g", 0, 0.5, 0.1264]], "relaxed_in": "r²SCAN", "starting_structure": "a guess, made by putting other elements into another crystal's structure, and relaxing or resizing it with learned potentials"}, "ground_state": {"method": "r²SCAN", "program": "dft", "energy_above_hull_meV_per_atom": 0, "band_gap_eV": 4.3, "band_gap_with_spin_orbit_eV": 4.26, "magnetic_order": "none"}, "run_times": {"this_property": ["HSE06 single point with band energies, 2 runs (17 atoms, 25 k-points): 9 s (bands at 2 k-points) and 12 s (bands at 5 k-points) on 32 vCPUs (AMD EPYC).", "HSE06+SOC single point with band energies (17 atoms, 25 k-points, bands at 2 k-points): 4.8 min on 32 vCPUs (AMD EPYC).", "Together these used 2.7 vCPU-hours."]}}